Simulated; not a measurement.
{"property": "local vibrational modes of a defect", "host": "polar orthorhombic HfO₂", "formula": "HfO2", "defect": "an interstitial H", "symbol": "H_i", "charge": "+1", "space_group_of_the_host": "Pca2_1", "series": ["Local modes of an interstitial atom in polar orthorhombic HfO₂", "Local modes of H_i in polar orthorhombic HfO₂, by charge", "Local modes of H_i(+1) across hosts"], "method": "Every value is calculated by DFT, and not measured, in the plane-wave PAW program VASP 6.6.1, and is in the meta-GGA r²SCAN unless it's under another method's name. The cell has 96 sites, on the lattice of r²SCAN in our DFT code, with one mean-value k-point, a cutoff of 500 eV and the PAW files H_GW, Hf_sv_GW and O_GW_new. Its charge has a uniform background, and its forces no correction for that. Each run began with a rough one in PBEsol, from neutral atoms, whose mismatch in charge can set off a BRMIX warning there. The form and spin that it starts from were the lowest at this charge in HSE06, in a search of many sites, shapes and spins in our DFT code, on an earlier build, in which this charge is stable for some Fermi levels. That leaves out states whose carrier spreads into the host's bands. Such a search misses a lower form in about 4% of cases. r²SCAN relaxed that start, and moved the light atom (H#1) by ±0.02 Å along three axes. The other force constants began as the perfect supercell's in r²SCAN, with guessed springs for new bonds. Those that a local mode needs were then calculated, by further moves along it, until at least 95% of it lay along calculated moves. That analysis is by our own code. To compare methods, the screened hybrid HSE06 and the GGAs PBEsol and RPBE were each set to relax the defect in that cell, and to move it there along the highest of those modes, up to three (only the highest of a degenerate set), allowing for a small change in their shape. All keep that one lattice. Each method's own would change its values. A stretch's anharmonic levels solve Schrödinger's equation on r²SCAN's curve along that mode alone. That leaves out its coupling to bends, rotation and the neighbours' own motion, which matters most for H between two atoms or in a strong hydrogen bond. There is no dispersion term, spin–orbit coupling, temperature or zero-point expansion of the lattice.", "lab_check": "For modes of H, r²SCAN passed a check against 43 measured lines, mostly stretches, in Si, Ge, III–V and II–VI compounds and oxides. Taking the anharmonic fundamental where one is given, it was 3.3% off on average and 12% at worst, and its changes between defects in one host were 15% off, with the right sign in all 61 that were over 3%. Ten of those stretches have only a harmonic value, which was 5% too high on average. With the same anharmonic shifts, HSE06 was about 4% off (mostly too high), PBEsol 6% (mostly too low) and RPBE 3%. Over both H and heavier atoms, 45 isotope shifts were 4.6% off. Most of the measured lines were read in abstracts, reviews and tables, and no mode in a gap of the host's bands was among them.", "known_error": "In 95 defects in oxides, nitrides and other crystals with wide gaps, a cell of about twice this size changed local modes by 0.5% on average and 2.6% at most, but for one that relaxed otherwise. A 2×2×2 k-mesh changed those of about 120 defects by 0.2% on average and 3% at most. Harder PAW files at 950 eV changed 115 defects' modes by 0.5% on average and 7% at most. Moving every atom changed three defects' by at most 0.2%. A mode near a band's edge can count as local in one cell and not in another, and one can be missed if it's weakly localised, above all in a gap, or if it lies mostly on a displaced neighbour. Under 1,000 cm⁻¹ HSE06's values, which come from its forces, are now and then rough. ", "definitions": "A local mode here lies outside the perfect crystal's phonon bands (over 1% above their top, or in a gap and 2.5% clear of them), and has at least 30% of its kinetic energy on the light atoms and their neighbours. The defect's other atoms may have modes of their own, which are given apart, and only where they were calculated and lie over 2% above the bands. The point group is that of the atoms within about 3 Å of the defect, to 0.05 Å. Modes that it makes degenerate are given as one, at their mean, since the cell's shape and its k-points can split them, and can lower the point group too. Wavenumbers are harmonic unless they're called anharmonic, and are for each element's commonest isotope. Whether a mode shows in infrared absorption or Raman scattering isn't calculated. A light atom's force constants and own wavenumbers are with every other atom held, along its three principal axes, and aren't lines of a spectrum. Its quartiles are those of the wavenumbers among which its kinetic energy along that axis is shared once all atoms move. Inside the host's bands these are rough, since they rest mostly on the perfect crystal's force constants, and are no sharp lines. A small v is a vacancy.", "structure_in_r²SCAN": {"shape": "One H lies between the sites, with 1 O at 0.97 Å.", "point_group": "C1", "atoms_Å": {"H#1": "0.000 0.000 0.000", "O#2": "-0.733 0.552 -0.325", "Hf#3": "-0.293 -0.468 -2.350", "Hf#4": "0.100 2.430 0.335", "O#5": "1.063 -1.344 -0.966"}, "largest_force_left_eV/Å": 0.006}, "electrons_in_r²SCAN": {"net_spin_μB": 0, "least_gap_within_one_spin_at_the_k_point_eV": 5.06, "energies_of_other_net_spins_above_it_unrelaxed_eV": {"2 μB": 5.07}}, "top_of_the_host's_phonon_bands_in_r²SCAN": "786 cm⁻¹, from the force constants of a perfect cell of 144 sites. Those lack the long-range field of the longest longitudinal optical waves, which may lie higher, or in a gap. Without that field a gap among the optical bands can also close, and a mode in it then isn't listed.", "local_modes": [{"r²SCAN_wavenumber_cm⁻¹": 3566, "degeneracy": 1, "lies": "353% above the host's phonon bands", "motion": "It mainly stretches O#2–H#1.", "shares_of_its_kinetic_energy": {"H#1": 0.94, "O#2": 0.06}, "moves_for_a_longest_of_1": {"H#1": "0.74 -0.57 0.35", "O#2": "-0.05 0.03 -0.02"}, "changes_of_bonds_with_those_moves": {"H#1–O#2": 1.06, "H#1–Hf#3": 0.33, "H#1–Hf#4": 0.48}, "isotopes_in_r²SCAN": [{"change": "D in place of H at H#1", "wavenumber_cm⁻¹": 2593, "shift_cm⁻¹": -973.2, "ratio_of_H's_to_D's": 1.375}, {"change": "¹⁸O in place of ¹⁶O at O#2", "wavenumber_cm⁻¹": 3555, "shift_cm⁻¹": -11.1}], "anharmonic_in_r²SCAN": {"fundamental_cm⁻¹": 3380, "change_from_the_harmonic_%": -5.2, "first_overtone_cm⁻¹": 6564, "fundamental_with_D_cm⁻¹": 2495, "ratio_of_H's_to_D's": 1.354, "change_in_O#2–H#1_in_Å_and_energy_in_eV": ["-0.254 2.908", "-0.127 0.495", "0.000 0.000", "0.127 0.267", "0.254 0.810", "0.381 1.398", "0.508 1.932"]}, "by_method_cm⁻¹": {"r²SCAN": 3566, "HSE06": 3640, "PBEsol": 3354, "RPBE": 3474}, "methods'_range_as_%_of_their_mean": 8.2}, {"r²SCAN_wavenumber_cm⁻¹": 974, "degeneracy": 1, "lies": "24% above the host's phonon bands", "motion": "H#1 moves across its bond to O#2: a bend, or wag.", "shares_of_its_kinetic_energy": {"H#1": 0.92, "O#2": 0.05}, "moves_for_a_longest_of_1": {"H#1": "-0.44 -0.81 -0.39", "O#2": "0.03 0.05 0.01"}, "changes_of_bonds_with_those_moves": {"H#1–Hf#3": -0.59, "H#1–Hf#4": 0.88}, "isotopes_in_r²SCAN": [{"change": "D in place of H at H#1", "no_value": "It then mixes with other modes, or no longer counts as local."}, {"change": "¹⁸O in place of ¹⁶O at O#2", "wavenumber_cm⁻¹": 971, "shift_cm⁻¹": -2.6}], "by_method_cm⁻¹": {"r²SCAN": 974, "HSE06": 977, "PBEsol": 931, "RPBE": 945}, "methods'_range_as_%_of_their_mean": 4.9}, {"r²SCAN_wavenumber_cm⁻¹": 821, "degeneracy": 1, "lies": "4% above the host's phonon bands, but so near them that the longest longitudinal optical waves, which the cell lacks, may reach it", "motion": "H#1 moves across its bond to O#2: a bend, or wag.", "shares_of_its_kinetic_energy": {"H#1": 0.8, "O#2": 0.05}, "moves_for_a_longest_of_1": {"H#1": "-0.49 -0.13 0.86", "O#2": "0.05 0.01 -0.04"}, "changes_of_bonds_with_those_moves": {"H#1–Hf#3": 0.76}, "isotopes_in_r²SCAN": [{"change": "D in place of H at H#1", "no_value": "It then mixes with other modes, or no longer counts as local."}, {"change": "¹⁸O in place of ¹⁶O at O#2", "wavenumber_cm⁻¹": 819, "shift_cm⁻¹": -2.2}], "by_method_cm⁻¹": {"r²SCAN": 821, "HSE06": 835, "PBEsol": 804, "RPBE": 797}, "methods'_range_as_%_of_their_mean": 4.6}], "light_atoms_in_r²SCAN": [{"atom": "H#1", "neighbours_Å": {"O#2": 0.974, "Hf#3": 2.414, "Hf#4": 2.455}, "nearest_N_O_or_F_that_it_faces": "O#5, at 1.97 Å from it and 2.69 Å from O#2, with an angle of 129° at the H", "principal_axes": [{"axis": "-0.74 0.57 -0.35", "force_constant_eV/Å²": 44.5, "own_wavenumber_cm⁻¹": 3466, "quartiles_cm⁻¹": [3570, 3570, 3570]}, {"axis": "0.43 0.81 0.40", "force_constant_eV/Å²": 3.33, "own_wavenumber_cm⁻¹": 948, "quartiles_cm⁻¹": [970, 970, 970]}, {"axis": "0.51 0.14 -0.85", "force_constant_eV/Å²": 2.27, "own_wavenumber_cm⁻¹": 783, "quartiles_cm⁻¹": [820, 820, 820]}], "harmonic_zero_point_energy_saved_by_D_meV": 92}], "bonds_by_method_Å": {"H#1–O#2": {"r²SCAN": 0.974, "HSE06": 0.97, "PBEsol": 0.992, "RPBE": 0.98}, "H#1···O#5": {"r²SCAN": 1.967, "HSE06": 1.969, "PBEsol": 1.918, "RPBE": 1.952}}, "host_crystal": {"primitive_cell_Å": ["0.0000 5.0301 0.0000", "0.0000 0.0000 5.0588", "5.2461 0.0000 0.0000"], "supercell_matrices": {"96 sites": [[0, 0, 2], [1, 2, 0], [-2, 0, 1]]}}, "run_times": ["r²SCAN relaxation, force constants and local modes, in VASP, in the small cell (97 atoms): 3,090 s on 16 vCPUs (AMD EPYC).", "HSE06 relaxation and displacements, in VASP, in the small cell (97 atoms): 3,100 s on 32 vCPUs (Intel Xeon).", "PBEsol relaxation and displacements, in VASP, in the small cell (97 atoms): 917 s on 16 vCPUs (AMD EPYC).", "RPBE relaxation and displacements, in VASP, in the small cell (97 atoms): 1,142 s on 16 vCPUs (AMD EPYC).", "r²SCAN single point at another spin, in VASP, in the small cell (97 atoms): 244 s on 32 vCPUs (Intel Xeon)."]}